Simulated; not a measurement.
{"formula": "MnCuZn2", "space_group": "P4/mmm", "property": "Bader charges", "method": {"name": "r²SCAN, with Bader's analysis of the density", "program": "our DFT code", "known_error": "In our tests on over 100 crystals, our DFT code's and VASP's mean charges of an element differed by 0.01 e in the median, and by about 0.3 e at most, in perchlorates, where our DFT code's match a calculation with all the electrons."}, "notes": ["A Bader charge is not an oxidation state: in a salt it's usually smaller, and in an alloy it also counts how the atoms share the space.", "Our own script averages the atoms' charges, and gives any maximum of the density on a bond between two like atoms of a non-metal or metalloid to those atoms.", "Electrons between the atoms, as in an electride, count as an atom's unless the density has a maximum there.", "The remaining notes are on the crystal's structure and ground state.", "r²SCAN can give a metal moments that are too large, or that the real one lacks, and can choose the wrong order."], "values": {"mean_charges_e": {"Mn": 0.43, "Cu": -0.19, "Zn": -0.12}, "mean_basin_volumes_Å3": {"Mn": 13.2, "Cu": 12.8, "Zn": 13.8}}, "structure": {"cell": {"a": 2.826, "c": 6.722}, "sites": [["Mn", "1a", 0, 0, 0], ["Cu", "1b", 0, 0, 0.5], ["Zn", "2h", 0.5, 0.5, 0.2691]], "relaxed_in": "r²SCAN", "starting_structure": "a guess, made by putting other elements into a known structure and scaling its cell"}, "ground_state": {"method": "r²SCAN", "program": "our DFT code", "energy_above_hull_meV_per_atom": 24, "magnetic_order": "antiferromagnetic"}, "run_times": {"this_property": ["Our DFT code, r²SCAN single point with Bader charges (8 atoms, 1,944 k-points, spin-polarised): 24 s on 16 vCPUs (AMD EPYC)."]}}